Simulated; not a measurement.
{"series": "Thermal ALD from Mo(CO)6 and NH3", "what_changes": "the film or its face", "about": "These values are gathered from the members' own records, and the series may have further members that aren't given here. A pair of members is compared in the methods that have both. The methods disagree on it if two put it in opposite orders, each by more than any stated margin, and it's otherwise too close to tell if one is within that margin. Signs are counted likewise. A percentage is null where the mean size is within the margin. Agreement between methods doesn't show that they're right.", "quantities": [{"quantity": "the lowest temperature at which the precursor by itself goes on depositing its metal, or a carbide, nitride, oxide or phosphide of it, in K", "methods_and_checks": ["Our own mean-field simulations of thermal ALD on one face of the film, every 25 °C from 50 to 650 °C, with rate constants from plane-wave DFT: rev-vdW-DF2's structures and vibrations, and each functional's single points. Doses are 10 Pa of the precursor for 2 s and 100 Pa of each co-reactant for 10 s. optB88-vdW is close kin to rev-vdW-DF2, and RPBE has no dispersion, which can give a molecule a false barrier to landing. The model has only the film's own surface and buries free carbon only where a quantity says so, so it can miss the decomposition that ends a real window. It assumes that by-products never return, so that an uphill cycle can run, that a dose of Si or B limits itself, and that just one layer of a compound film can react in a cycle, and mixes freely. It also assumes that H and a co-reactant's own species don't crowd the precursor's, though in DFT's layers they do. Many windows rest on that, so a note gives rev-vdW-DF2's value with shared crowding where it differs. Each cycle has its own list of steps, whose choice can change a carbon-bearing precursor's growth hundreds of times, and decide whether there is any. A full layer can jam, since a step's products need their whole size in it, which can give a false lack of growth. Growth can be very sensitive to those sizes: making one residue 7% smaller cut one cycle's a hundredfold, and giving fragments that differ only in H their own sizes, in place of one, moved some onsets by over 200 K, in several functionals alike. Growth counts as the film's where it's near its composition, the precursor doesn't go on depositing with its residues, and no one foreign solid stays favoured, with over one atom a nm² of its foreign elements on the face, through all the doses (in unlimited growth, the precursor's) of the last cycle, or of most of the last ones where they swing. One usually is after some dose, so a real film may be impure. Growth doesn't count as self-limited where a longer dose of the precursor, or of a co-reactant with Al or Zn, was found to raise the deposit steeply, to several layers. All four functionals put every checked deposition from a halide, a carbonyl or RuO4 too far uphill, by about half of its enthalpy's mean size, so a lack of growth, or etching, may be false even where they agree. This model missed our pass mark against published processes (70% of each outcome right, and temperatures within 50 K, better than guessing their median and 75% in order). So did an earlier version, whose cases guided its changes. It ran at its own doses, on flat faces, and is fitted to no case, but wasn't built blind to any. Growth counted, self-limited or not, at any temperature that the paper tried, unless one foreign solid stayed favoured. The figures are rev-vdW-DF2's. Its new cases are too few for a pass. Of 6 processes that grew the metal, it grew it in 3, but all of those are just old cases with one more dose. In 6 that grew an oxide or a nitride, it grew no metal, but nothing else either. For 7 precursors, its temperatures of decomposition were a mean 219 K from the published ones (42% of the absolute temperature; +162 K with its sign), or 120 K (23%; +40 K) if their carbon can become graphite, against 85 K for guessing their median. Many of the published ones are only upper bounds, and one is disputed. On the old cases, which are no test of the changes, it grew the metal in 19 of the 24 that did (RPBE in 4, and rev-vdW-DF2 in 2 if every adsorbate crowds every other), and wrongly in 3 of the 11 that didn't. It was off by 78 K (16%; +58 K) in 18 lowest reported temperatures of growth, against 47 K for guessing, and by 267 K (50%; +255 K) in 8 of decomposition, or 126 K (24%; +37 K) with graphite, against 86 K. Temperatures outside 50 to 650 °C count as those ends, and without graphite 9 of the 15 precursors didn't decompose below 650 °C. Most of the processes that grew the metal burn the ligands of Ru, Rh or Ir, and none confirms the model's growth from a chloride, or of a silicide or an aluminide. The model also missed our pass mark on published processes for Co, Cu, Ni, Pt, W and four nitrides, with no silicide or aluminide among them. They were listed beforehand, but the model was then changed after runs on closely related cycles, and a few weren't calculated. In rev-vdW-DF2 it grew the metal in 13 of 15 that did (7 if every adsorbate crowds every other, and 4 in RPBE), though two of those were only a Cu precursor's own decomposition. The count stayed at 13 until more of nitrogen's steps were added, which made it 14, but that came after these results had been seen, so the gain is no test. It grew the metal in just 2 of 12 more that had been set aside as poorer tests. It grew a conducting nitride in 2 of 10 that did, and only from 450 °C. Of 28 that gave an oxide, another nitride or nothing, it wrongly grew the conductor in 11 (4 with that crowding), and nothing in 14. With O₂ or O₃ as the only co-reactant, all 12 processes of Co, Cu, Ni and W really gave oxides, but it gave the metal in 7. It was off by a mean 122 K (23% of the absolute temperature; +89 K with its sign) in 11 lowest reported temperatures of growth, most of all on the nitrides, against 79 K for guessing their median. In 11 temperatures of decomposition, many only bounds and none on Cu or Ni, it was off by 264 K (51%; +264 K), or 135 K (26%; +84 K) with graphite, against 66 K. Those figures count as 650 °C the 2 that didn't grow below that, and the 7 that didn't decompose (1 with graphite)."], "members": [{"member": "Mo(110)", "note": "Perhaps lower in RPBE. The precursor's carbon has no sink in the model's main runs, so any that stays shuts the face, and limits the growth by assumption. A lack of deposition by the precursor alone, or a window's upper end, is therefore no sign that it's stable. In the other limit, if its carbon can also become graphite with no barrier, which may be too easy, the precursor alone first goes on depositing at 125 °C in rev-vdW-DF2. Only bare C atoms and chains become graphite, so any other fragments can jam the face, and delay that by over 100 K. Near or below the simulated amounts of O*, DFT's layers rebuild the face or react, so their saturation is unsure, and a real face may go on reacting.", "rev-vdW-DF2": 398.0, "r²SCAN+rVV10": 423.0, "optB88-vdW": 398.0, "RPBE": 323.0}, {"member": "Mo(111)", "note": "The precursor's carbon has no sink in the model's main runs, so any that stays shuts the face, and limits the growth by assumption. A lack of deposition by the precursor alone, or a window's upper end, is therefore no sign that it's stable. In the other limit, if its carbon can also become graphite with no barrier, which may be too easy, the precursor alone first goes on depositing at 100 °C in rev-vdW-DF2. Only bare C atoms and chains become graphite, so any other fragments can jam the face, and delay that by over 100 K. In r²SCAN+rVV10 the equations couldn't be integrated at some temperatures up to 400 °C, which count as giving no growth.", "rev-vdW-DF2": 373.0, "r²SCAN+rVV10": 373.0, "optB88-vdW": 373.0, "RPBE": 498.0}, {"member": "Mo(321)", "note": "Perhaps lower in RPBE. In the model all sites are alike, and each fragment and top has the best place that was found, so on this face every site can act as the step's edge, and the terraces have no paths of their own. The precursor's carbon has no sink in the model's main runs, so any that stays shuts the face, and limits the growth by assumption. A lack of deposition by the precursor alone, or a window's upper end, is therefore no sign that it's stable. In the other limit, if its carbon can also become graphite with no barrier, which may be too easy, the precursor alone first goes on depositing at 100 °C in rev-vdW-DF2. Only bare C atoms and chains become graphite, so any other fragments can jam the face, and delay that by over 100 K. Near or below the simulated amounts of C*, DFT's layers rebuild the face or react, so their saturation is unsure, and a real face may go on reacting.", "rev-vdW-DF2": 373.0, "r²SCAN+rVV10": 423.0, "optB88-vdW": 373.0, "RPBE": 323.0}, {"member": "β-Mo₂N(001)", "note": "With shared crowding, 473 K. On a nitride the model has only some of the states through which a real cycle may run, and the metal has to lose its halogens and organic ligands before it joins the film. That can decide the outcome, so a lack of growth may be false. Any metal from the precursor by itself grows at this compound face's rates, though it would soon cover the face, so such growth may be false. The precursor's carbon has no sink in the model's main runs, so any that stays shuts the face, and limits the growth by assumption. A lack of deposition by the precursor alone, or a window's upper end, is therefore no sign that it's stable. In the other limit, if its carbon can also become graphite with no barrier, which may be too easy, the precursor alone first goes on depositing at 225 °C in rev-vdW-DF2. Only bare C atoms and chains become graphite, so any other fragments can jam the face, and delay that by over 100 K.", "rev-vdW-DF2": 523.0, "r²SCAN+rVV10": 523.0, "optB88-vdW": 448.0, "RPBE": 423.0}], "agreement": {"margin": 25.0, "all methods but RPBE": {"on_each_member's_sign": {"agree": 4, "disagree": 0}, "on_each_pair's_order": {"agree": 3, "disagree": 0, "too_close_to_tell": 3}}, "all methods": {"on_each_member's_sign": {"agree": 4, "disagree": 0}, "on_each_pair's_order": {"agree": 2, "disagree": 3, "too_close_to_tell": 1}}, "r²SCAN+rVV10 against rev-vdW-DF2": {"on_each_member's_sign": {"agree": 4, "disagree": 0}, "on_each_pair's_order": {"agree": 3, "disagree": 0, "too_close_to_tell": 3}, "mean_difference": 18.8, "mean_absolute_difference_as_percent_of_the_mean_size": 4.5, "mean_absolute_difference_in_changes_between_members_as_percent_of_their_mean_size": 36.8}, "optB88-vdW against rev-vdW-DF2": {"on_each_member's_sign": {"agree": 4, "disagree": 0}, "on_each_pair's_order": {"agree": 3, "disagree": 0, "too_close_to_tell": 3}, "mean_difference": -18.8, "mean_absolute_difference_as_percent_of_the_mean_size": 4.5, "mean_absolute_difference_in_changes_between_members_as_percent_of_their_mean_size": 47.4}, "RPBE against rev-vdW-DF2": {"on_each_member's_sign": {"agree": 4, "disagree": 0}, "on_each_pair's_order": {"agree": 2, "disagree": 1, "too_close_to_tell": 3}, "mean_difference": -25.0, "mean_absolute_difference_as_percent_of_the_mean_size": 21.0, "mean_absolute_difference_in_changes_between_members_as_percent_of_their_mean_size": 147.4}}}, {"quantity": "the lowest temperature at which one dose of the precursor by itself leaves a C atom a nm² in broken ligands, in K", "methods_and_checks": ["Our own mean-field simulations of thermal ALD on one face of the film, every 25 °C from 50 to 650 °C, with rate constants from plane-wave DFT: rev-vdW-DF2's structures and vibrations, and each functional's single points. Doses are 10 Pa of the precursor for 2 s and 100 Pa of each co-reactant for 10 s. optB88-vdW is close kin to rev-vdW-DF2, and RPBE has no dispersion, which can give a molecule a false barrier to landing. The model has only the film's own surface and buries free carbon only where a quantity says so, so it can miss the decomposition that ends a real window. It assumes that by-products never return, so that an uphill cycle can run, that a dose of Si or B limits itself, and that just one layer of a compound film can react in a cycle, and mixes freely. It also assumes that H and a co-reactant's own species don't crowd the precursor's, though in DFT's layers they do. Many windows rest on that, so a note gives rev-vdW-DF2's value with shared crowding where it differs. Each cycle has its own list of steps, whose choice can change a carbon-bearing precursor's growth hundreds of times, and decide whether there is any. A full layer can jam, since a step's products need their whole size in it, which can give a false lack of growth. Growth can be very sensitive to those sizes: making one residue 7% smaller cut one cycle's a hundredfold, and giving fragments that differ only in H their own sizes, in place of one, moved some onsets by over 200 K, in several functionals alike. Growth counts as the film's where it's near its composition, the precursor doesn't go on depositing with its residues, and no one foreign solid stays favoured, with over one atom a nm² of its foreign elements on the face, through all the doses (in unlimited growth, the precursor's) of the last cycle, or of most of the last ones where they swing. One usually is after some dose, so a real film may be impure. Growth doesn't count as self-limited where a longer dose of the precursor, or of a co-reactant with Al or Zn, was found to raise the deposit steeply, to several layers. All four functionals put every checked deposition from a halide, a carbonyl or RuO4 too far uphill, by about half of its enthalpy's mean size, so a lack of growth, or etching, may be false even where they agree. This model missed our pass mark against published processes (70% of each outcome right, and temperatures within 50 K, better than guessing their median and 75% in order). So did an earlier version, whose cases guided its changes. It ran at its own doses, on flat faces, and is fitted to no case, but wasn't built blind to any. Growth counted, self-limited or not, at any temperature that the paper tried, unless one foreign solid stayed favoured. The figures are rev-vdW-DF2's. Its new cases are too few for a pass. Of 6 processes that grew the metal, it grew it in 3, but all of those are just old cases with one more dose. In 6 that grew an oxide or a nitride, it grew no metal, but nothing else either. For 7 precursors, its temperatures of decomposition were a mean 219 K from the published ones (42% of the absolute temperature; +162 K with its sign), or 120 K (23%; +40 K) if their carbon can become graphite, against 85 K for guessing their median. Many of the published ones are only upper bounds, and one is disputed. On the old cases, which are no test of the changes, it grew the metal in 19 of the 24 that did (RPBE in 4, and rev-vdW-DF2 in 2 if every adsorbate crowds every other), and wrongly in 3 of the 11 that didn't. It was off by 78 K (16%; +58 K) in 18 lowest reported temperatures of growth, against 47 K for guessing, and by 267 K (50%; +255 K) in 8 of decomposition, or 126 K (24%; +37 K) with graphite, against 86 K. Temperatures outside 50 to 650 °C count as those ends, and without graphite 9 of the 15 precursors didn't decompose below 650 °C. Most of the processes that grew the metal burn the ligands of Ru, Rh or Ir, and none confirms the model's growth from a chloride, or of a silicide or an aluminide. The model also missed our pass mark on published processes for Co, Cu, Ni, Pt, W and four nitrides, with no silicide or aluminide among them. They were listed beforehand, but the model was then changed after runs on closely related cycles, and a few weren't calculated. In rev-vdW-DF2 it grew the metal in 13 of 15 that did (7 if every adsorbate crowds every other, and 4 in RPBE), though two of those were only a Cu precursor's own decomposition. The count stayed at 13 until more of nitrogen's steps were added, which made it 14, but that came after these results had been seen, so the gain is no test. It grew the metal in just 2 of 12 more that had been set aside as poorer tests. It grew a conducting nitride in 2 of 10 that did, and only from 450 °C. Of 28 that gave an oxide, another nitride or nothing, it wrongly grew the conductor in 11 (4 with that crowding), and nothing in 14. With O₂ or O₃ as the only co-reactant, all 12 processes of Co, Cu, Ni and W really gave oxides, but it gave the metal in 7. It was off by a mean 122 K (23% of the absolute temperature; +89 K with its sign) in 11 lowest reported temperatures of growth, most of all on the nitrides, against 79 K for guessing their median. In 11 temperatures of decomposition, many only bounds and none on Cu or Ni, it was off by 264 K (51%; +264 K), or 135 K (26%; +84 K) with graphite, against 66 K. Those figures count as 650 °C the 2 that didn't grow below that, and the 7 that didn't decompose (1 with graphite)."], "members": [{"member": "Mo(110)", "note": "The precursor's carbon has no sink in the model's main runs, so any that stays shuts the face, and limits the growth by assumption. A lack of deposition by the precursor alone, or a window's upper end, is therefore no sign that it's stable. In the other limit, if its carbon can also become graphite with no barrier, which may be too easy, the precursor alone first goes on depositing at 125 °C in rev-vdW-DF2. Only bare C atoms and chains become graphite, so any other fragments can jam the face, and delay that by over 100 K. Near or below the simulated amounts of O*, DFT's layers rebuild the face or react, so their saturation is unsure, and a real face may go on reacting.", "rev-vdW-DF2": 473.0, "r²SCAN+rVV10": 523.0, "optB88-vdW": 448.0, "RPBE": 398.0}, {"member": "Mo(111)", "note": "The precursor's carbon has no sink in the model's main runs, so any that stays shuts the face, and limits the growth by assumption. A lack of deposition by the precursor alone, or a window's upper end, is therefore no sign that it's stable. In the other limit, if its carbon can also become graphite with no barrier, which may be too easy, the precursor alone first goes on depositing at 100 °C in rev-vdW-DF2. Only bare C atoms and chains become graphite, so any other fragments can jam the face, and delay that by over 100 K. In r²SCAN+rVV10 the equations couldn't be integrated at some temperatures up to 400 °C, which count as giving no growth.", "rev-vdW-DF2": 373.0, "r²SCAN+rVV10": 373.0, "optB88-vdW": 373.0, "RPBE": 398.0}, {"member": "Mo(321)", "note": "Perhaps lower in RPBE. In the model all sites are alike, and each fragment and top has the best place that was found, so on this face every site can act as the step's edge, and the terraces have no paths of their own. The precursor's carbon has no sink in the model's main runs, so any that stays shuts the face, and limits the growth by assumption. A lack of deposition by the precursor alone, or a window's upper end, is therefore no sign that it's stable. In the other limit, if its carbon can also become graphite with no barrier, which may be too easy, the precursor alone first goes on depositing at 100 °C in rev-vdW-DF2. Only bare C atoms and chains become graphite, so any other fragments can jam the face, and delay that by over 100 K. Near or below the simulated amounts of C*, DFT's layers rebuild the face or react, so their saturation is unsure, and a real face may go on reacting.", "rev-vdW-DF2": 348.0, "r²SCAN+rVV10": 373.0, "optB88-vdW": 348.0, "RPBE": 323.0}, {"member": "β-Mo₂N(001)", "note": "With shared crowding, 748 K. On a nitride the model has only some of the states through which a real cycle may run, and the metal has to lose its halogens and organic ligands before it joins the film. That can decide the outcome, so a lack of growth may be false. Any metal from the precursor by itself grows at this compound face's rates, though it would soon cover the face, so such growth may be false. The precursor's carbon has no sink in the model's main runs, so any that stays shuts the face, and limits the growth by assumption. A lack of deposition by the precursor alone, or a window's upper end, is therefore no sign that it's stable. In the other limit, if its carbon can also become graphite with no barrier, which may be too easy, the precursor alone first goes on depositing at 225 °C in rev-vdW-DF2. Only bare C atoms and chains become graphite, so any other fragments can jam the face, and delay that by over 100 K.", "rev-vdW-DF2": 498.0, "r²SCAN+rVV10": 523.0, "optB88-vdW": 448.0, "RPBE": 548.0}], "agreement": {"margin": 25.0, "all methods but RPBE": {"on_each_member's_sign": {"agree": 4, "disagree": 0}, "on_each_pair's_order": {"agree": 4, "disagree": 0, "too_close_to_tell": 2}}, "all methods": {"on_each_member's_sign": {"agree": 4, "disagree": 0}, "on_each_pair's_order": {"agree": 3, "disagree": 0, "too_close_to_tell": 3}}, "r²SCAN+rVV10 against rev-vdW-DF2": {"on_each_member's_sign": {"agree": 4, "disagree": 0}, "on_each_pair's_order": {"agree": 4, "disagree": 0, "too_close_to_tell": 2}, "mean_difference": 25.0, "mean_absolute_difference_as_percent_of_the_mean_size": 5.9, "mean_absolute_difference_in_changes_between_members_as_percent_of_their_mean_size": 27.3}, "optB88-vdW against rev-vdW-DF2": {"on_each_member's_sign": {"agree": 4, "disagree": 0}, "on_each_pair's_order": {"agree": 4, "disagree": 0, "too_close_to_tell": 2}, "mean_difference": -18.8, "mean_absolute_difference_as_percent_of_the_mean_size": 4.4, "mean_absolute_difference_in_changes_between_members_as_percent_of_their_mean_size": 31.8}, "RPBE against rev-vdW-DF2": {"on_each_member's_sign": {"agree": 4, "disagree": 0}, "on_each_pair's_order": {"agree": 3, "disagree": 0, "too_close_to_tell": 3}, "mean_difference": -6.25, "mean_absolute_difference_as_percent_of_the_mean_size": 10.3, "mean_absolute_difference_in_changes_between_members_as_percent_of_their_mean_size": 77.3}}}, {"quantity": "the lowest temperature at which the precursor by itself goes on depositing if its carbon can also become graphite with no barrier, in K", "methods_and_checks": ["Our own mean-field simulations of thermal ALD on one face of the film, every 25 °C from 50 to 650 °C, with rate constants from plane-wave DFT: rev-vdW-DF2's structures and vibrations, and each functional's single points. Doses are 10 Pa of the precursor for 2 s and 100 Pa of each co-reactant for 10 s. optB88-vdW is close kin to rev-vdW-DF2, and RPBE has no dispersion, which can give a molecule a false barrier to landing. The model has only the film's own surface and buries free carbon only where a quantity says so, so it can miss the decomposition that ends a real window. It assumes that by-products never return, so that an uphill cycle can run, that a dose of Si or B limits itself, and that just one layer of a compound film can react in a cycle, and mixes freely. It also assumes that H and a co-reactant's own species don't crowd the precursor's, though in DFT's layers they do. Many windows rest on that, so a note gives rev-vdW-DF2's value with shared crowding where it differs. Each cycle has its own list of steps, whose choice can change a carbon-bearing precursor's growth hundreds of times, and decide whether there is any. A full layer can jam, since a step's products need their whole size in it, which can give a false lack of growth. Growth can be very sensitive to those sizes: making one residue 7% smaller cut one cycle's a hundredfold, and giving fragments that differ only in H their own sizes, in place of one, moved some onsets by over 200 K, in several functionals alike. Growth counts as the film's where it's near its composition, the precursor doesn't go on depositing with its residues, and no one foreign solid stays favoured, with over one atom a nm² of its foreign elements on the face, through all the doses (in unlimited growth, the precursor's) of the last cycle, or of most of the last ones where they swing. One usually is after some dose, so a real film may be impure. Growth doesn't count as self-limited where a longer dose of the precursor, or of a co-reactant with Al or Zn, was found to raise the deposit steeply, to several layers. All four functionals put every checked deposition from a halide, a carbonyl or RuO4 too far uphill, by about half of its enthalpy's mean size, so a lack of growth, or etching, may be false even where they agree. This model missed our pass mark against published processes (70% of each outcome right, and temperatures within 50 K, better than guessing their median and 75% in order). So did an earlier version, whose cases guided its changes. It ran at its own doses, on flat faces, and is fitted to no case, but wasn't built blind to any. Growth counted, self-limited or not, at any temperature that the paper tried, unless one foreign solid stayed favoured. The figures are rev-vdW-DF2's. Its new cases are too few for a pass. Of 6 processes that grew the metal, it grew it in 3, but all of those are just old cases with one more dose. In 6 that grew an oxide or a nitride, it grew no metal, but nothing else either. For 7 precursors, its temperatures of decomposition were a mean 219 K from the published ones (42% of the absolute temperature; +162 K with its sign), or 120 K (23%; +40 K) if their carbon can become graphite, against 85 K for guessing their median. Many of the published ones are only upper bounds, and one is disputed. On the old cases, which are no test of the changes, it grew the metal in 19 of the 24 that did (RPBE in 4, and rev-vdW-DF2 in 2 if every adsorbate crowds every other), and wrongly in 3 of the 11 that didn't. It was off by 78 K (16%; +58 K) in 18 lowest reported temperatures of growth, against 47 K for guessing, and by 267 K (50%; +255 K) in 8 of decomposition, or 126 K (24%; +37 K) with graphite, against 86 K. Temperatures outside 50 to 650 °C count as those ends, and without graphite 9 of the 15 precursors didn't decompose below 650 °C. Most of the processes that grew the metal burn the ligands of Ru, Rh or Ir, and none confirms the model's growth from a chloride, or of a silicide or an aluminide. The model also missed our pass mark on published processes for Co, Cu, Ni, Pt, W and four nitrides, with no silicide or aluminide among them. They were listed beforehand, but the model was then changed after runs on closely related cycles, and a few weren't calculated. In rev-vdW-DF2 it grew the metal in 13 of 15 that did (7 if every adsorbate crowds every other, and 4 in RPBE), though two of those were only a Cu precursor's own decomposition. The count stayed at 13 until more of nitrogen's steps were added, which made it 14, but that came after these results had been seen, so the gain is no test. It grew the metal in just 2 of 12 more that had been set aside as poorer tests. It grew a conducting nitride in 2 of 10 that did, and only from 450 °C. Of 28 that gave an oxide, another nitride or nothing, it wrongly grew the conductor in 11 (4 with that crowding), and nothing in 14. With O₂ or O₃ as the only co-reactant, all 12 processes of Co, Cu, Ni and W really gave oxides, but it gave the metal in 7. It was off by a mean 122 K (23% of the absolute temperature; +89 K with its sign) in 11 lowest reported temperatures of growth, most of all on the nitrides, against 79 K for guessing their median. In 11 temperatures of decomposition, many only bounds and none on Cu or Ni, it was off by 264 K (51%; +264 K), or 135 K (26%; +84 K) with graphite, against 66 K. Those figures count as 650 °C the 2 that didn't grow below that, and the 7 that didn't decompose (1 with graphite)."], "members": [{"member": "Mo(110)", "note": "Perhaps lower in RPBE. The precursor's carbon has no sink in the model's main runs, so any that stays shuts the face, and limits the growth by assumption. A lack of deposition by the precursor alone, or a window's upper end, is therefore no sign that it's stable. In the other limit, if its carbon can also become graphite with no barrier, which may be too easy, the precursor alone first goes on depositing at 125 °C in rev-vdW-DF2. Only bare C atoms and chains become graphite, so any other fragments can jam the face, and delay that by over 100 K. Near or below the simulated amounts of O*, DFT's layers rebuild the face or react, so their saturation is unsure, and a real face may go on reacting.", "rev-vdW-DF2": 398.0, "r²SCAN+rVV10": 423.0, "optB88-vdW": 398.0, "RPBE": 323.0}, {"member": "Mo(111)", "note": "The precursor's carbon has no sink in the model's main runs, so any that stays shuts the face, and limits the growth by assumption. A lack of deposition by the precursor alone, or a window's upper end, is therefore no sign that it's stable. In the other limit, if its carbon can also become graphite with no barrier, which may be too easy, the precursor alone first goes on depositing at 100 °C in rev-vdW-DF2. Only bare C atoms and chains become graphite, so any other fragments can jam the face, and delay that by over 100 K. In r²SCAN+rVV10 the equations couldn't be integrated at some temperatures up to 400 °C, which count as giving no growth.", "rev-vdW-DF2": 373.0, "r²SCAN+rVV10": 373.0, "optB88-vdW": 373.0, "RPBE": 498.0}, {"member": "Mo(321)", "note": "Perhaps lower in RPBE. In the model all sites are alike, and each fragment and top has the best place that was found, so on this face every site can act as the step's edge, and the terraces have no paths of their own. The precursor's carbon has no sink in the model's main runs, so any that stays shuts the face, and limits the growth by assumption. A lack of deposition by the precursor alone, or a window's upper end, is therefore no sign that it's stable. In the other limit, if its carbon can also become graphite with no barrier, which may be too easy, the precursor alone first goes on depositing at 100 °C in rev-vdW-DF2. Only bare C atoms and chains become graphite, so any other fragments can jam the face, and delay that by over 100 K. Near or below the simulated amounts of C*, DFT's layers rebuild the face or react, so their saturation is unsure, and a real face may go on reacting.", "rev-vdW-DF2": 373.0, "r²SCAN+rVV10": 423.0, "optB88-vdW": 373.0, "RPBE": 323.0}, {"member": "β-Mo₂N(001)", "note": "With shared crowding, 473 K. On a nitride the model has only some of the states through which a real cycle may run, and the metal has to lose its halogens and organic ligands before it joins the film. That can decide the outcome, so a lack of growth may be false. Any metal from the precursor by itself grows at this compound face's rates, though it would soon cover the face, so such growth may be false. The precursor's carbon has no sink in the model's main runs, so any that stays shuts the face, and limits the growth by assumption. A lack of deposition by the precursor alone, or a window's upper end, is therefore no sign that it's stable. In the other limit, if its carbon can also become graphite with no barrier, which may be too easy, the precursor alone first goes on depositing at 225 °C in rev-vdW-DF2. Only bare C atoms and chains become graphite, so any other fragments can jam the face, and delay that by over 100 K.", "rev-vdW-DF2": 498.0, "r²SCAN+rVV10": 523.0, "optB88-vdW": 448.0, "RPBE": 423.0}], "agreement": {"margin": 25.0, "all methods but RPBE": {"on_each_member's_sign": {"agree": 4, "disagree": 0}, "on_each_pair's_order": {"agree": 3, "disagree": 0, "too_close_to_tell": 3}}, "all methods": {"on_each_member's_sign": {"agree": 4, "disagree": 0}, "on_each_pair's_order": {"agree": 2, "disagree": 3, "too_close_to_tell": 1}}, "r²SCAN+rVV10 against rev-vdW-DF2": {"on_each_member's_sign": {"agree": 4, "disagree": 0}, "on_each_pair's_order": {"agree": 3, "disagree": 0, "too_close_to_tell": 3}, "mean_difference": 25.0, "mean_absolute_difference_as_percent_of_the_mean_size": 6.1, "mean_absolute_difference_in_changes_between_members_as_percent_of_their_mean_size": 37.5}, "optB88-vdW against rev-vdW-DF2": {"on_each_member's_sign": {"agree": 4, "disagree": 0}, "on_each_pair's_order": {"agree": 3, "disagree": 0, "too_close_to_tell": 3}, "mean_difference": -12.5, "mean_absolute_difference_as_percent_of_the_mean_size": 3.0, "mean_absolute_difference_in_changes_between_members_as_percent_of_their_mean_size": 37.5}, "RPBE against rev-vdW-DF2": {"on_each_member's_sign": {"agree": 4, "disagree": 0}, "on_each_pair's_order": {"agree": 2, "disagree": 1, "too_close_to_tell": 3}, "mean_difference": -18.8, "mean_absolute_difference_as_percent_of_the_mean_size": 19.8, "mean_absolute_difference_in_changes_between_members_as_percent_of_their_mean_size": 156.2}}}, {"quantity": "the width of the film's window of self-limited growth up to 400 °C, in K (25 for each temperature in it)", "methods_and_checks": ["Our own mean-field simulations of thermal ALD on one face of the film, every 25 °C from 50 to 650 °C, with rate constants from plane-wave DFT: rev-vdW-DF2's structures and vibrations, and each functional's single points. Doses are 10 Pa of the precursor for 2 s and 100 Pa of each co-reactant for 10 s. optB88-vdW is close kin to rev-vdW-DF2, and RPBE has no dispersion, which can give a molecule a false barrier to landing. The model has only the film's own surface and buries free carbon only where a quantity says so, so it can miss the decomposition that ends a real window. It assumes that by-products never return, so that an uphill cycle can run, that a dose of Si or B limits itself, and that just one layer of a compound film can react in a cycle, and mixes freely. It also assumes that H and a co-reactant's own species don't crowd the precursor's, though in DFT's layers they do. Many windows rest on that, so a note gives rev-vdW-DF2's value with shared crowding where it differs. Each cycle has its own list of steps, whose choice can change a carbon-bearing precursor's growth hundreds of times, and decide whether there is any. A full layer can jam, since a step's products need their whole size in it, which can give a false lack of growth. Growth can be very sensitive to those sizes: making one residue 7% smaller cut one cycle's a hundredfold, and giving fragments that differ only in H their own sizes, in place of one, moved some onsets by over 200 K, in several functionals alike. Growth counts as the film's where it's near its composition, the precursor doesn't go on depositing with its residues, and no one foreign solid stays favoured, with over one atom a nm² of its foreign elements on the face, through all the doses (in unlimited growth, the precursor's) of the last cycle, or of most of the last ones where they swing. One usually is after some dose, so a real film may be impure. Growth doesn't count as self-limited where a longer dose of the precursor, or of a co-reactant with Al or Zn, was found to raise the deposit steeply, to several layers. All four functionals put every checked deposition from a halide, a carbonyl or RuO4 too far uphill, by about half of its enthalpy's mean size, so a lack of growth, or etching, may be false even where they agree. This model missed our pass mark against published processes (70% of each outcome right, and temperatures within 50 K, better than guessing their median and 75% in order). So did an earlier version, whose cases guided its changes. It ran at its own doses, on flat faces, and is fitted to no case, but wasn't built blind to any. Growth counted, self-limited or not, at any temperature that the paper tried, unless one foreign solid stayed favoured. The figures are rev-vdW-DF2's. Its new cases are too few for a pass. Of 6 processes that grew the metal, it grew it in 3, but all of those are just old cases with one more dose. In 6 that grew an oxide or a nitride, it grew no metal, but nothing else either. For 7 precursors, its temperatures of decomposition were a mean 219 K from the published ones (42% of the absolute temperature; +162 K with its sign), or 120 K (23%; +40 K) if their carbon can become graphite, against 85 K for guessing their median. Many of the published ones are only upper bounds, and one is disputed. On the old cases, which are no test of the changes, it grew the metal in 19 of the 24 that did (RPBE in 4, and rev-vdW-DF2 in 2 if every adsorbate crowds every other), and wrongly in 3 of the 11 that didn't. It was off by 78 K (16%; +58 K) in 18 lowest reported temperatures of growth, against 47 K for guessing, and by 267 K (50%; +255 K) in 8 of decomposition, or 126 K (24%; +37 K) with graphite, against 86 K. Temperatures outside 50 to 650 °C count as those ends, and without graphite 9 of the 15 precursors didn't decompose below 650 °C. Most of the processes that grew the metal burn the ligands of Ru, Rh or Ir, and none confirms the model's growth from a chloride, or of a silicide or an aluminide. The model also missed our pass mark on published processes for Co, Cu, Ni, Pt, W and four nitrides, with no silicide or aluminide among them. They were listed beforehand, but the model was then changed after runs on closely related cycles, and a few weren't calculated. In rev-vdW-DF2 it grew the metal in 13 of 15 that did (7 if every adsorbate crowds every other, and 4 in RPBE), though two of those were only a Cu precursor's own decomposition. The count stayed at 13 until more of nitrogen's steps were added, which made it 14, but that came after these results had been seen, so the gain is no test. It grew the metal in just 2 of 12 more that had been set aside as poorer tests. It grew a conducting nitride in 2 of 10 that did, and only from 450 °C. Of 28 that gave an oxide, another nitride or nothing, it wrongly grew the conductor in 11 (4 with that crowding), and nothing in 14. With O₂ or O₃ as the only co-reactant, all 12 processes of Co, Cu, Ni and W really gave oxides, but it gave the metal in 7. It was off by a mean 122 K (23% of the absolute temperature; +89 K with its sign) in 11 lowest reported temperatures of growth, most of all on the nitrides, against 79 K for guessing their median. In 11 temperatures of decomposition, many only bounds and none on Cu or Ni, it was off by 264 K (51%; +264 K), or 135 K (26%; +84 K) with graphite, against 66 K. Those figures count as 650 °C the 2 that didn't grow below that, and the 7 that didn't decompose (1 with graphite)."], "members": [{"member": "Mo(110)", "note": "The precursor's carbon has no sink in the model's main runs, so any that stays shuts the face, and limits the growth by assumption. A lack of deposition by the precursor alone, or a window's upper end, is therefore no sign that it's stable. In the other limit, if its carbon can also become graphite with no barrier, which may be too easy, the precursor alone first goes on depositing at 125 °C in rev-vdW-DF2. Only bare C atoms and chains become graphite, so any other fragments can jam the face, and delay that by over 100 K. Near or below the simulated amounts of O*, DFT's layers rebuild the face or react, so their saturation is unsure, and a real face may go on reacting.", "rev-vdW-DF2": 0.0, "r²SCAN+rVV10": 0.0, "optB88-vdW": 0.0, "RPBE": 0.0}, {"member": "Mo(111)", "note": "The precursor's carbon has no sink in the model's main runs, so any that stays shuts the face, and limits the growth by assumption. A lack of deposition by the precursor alone, or a window's upper end, is therefore no sign that it's stable. In the other limit, if its carbon can also become graphite with no barrier, which may be too easy, the precursor alone first goes on depositing at 100 °C in rev-vdW-DF2. Only bare C atoms and chains become graphite, so any other fragments can jam the face, and delay that by over 100 K. In r²SCAN+rVV10 the equations couldn't be integrated at some temperatures up to 400 °C, which count as giving no growth. Growth counts as self-limited at 200 °C in optB88-vdW, though it's unlimited at a lower temperature. Only thresholds tell the two apart, so it may still rise in step with the dose. Near or below the simulated amounts of N*, DFT's layers rebuild the face or react, so their saturation is unsure, and a real face may go on reacting.", "rev-vdW-DF2": 0.0, "r²SCAN+rVV10": 0.0, "optB88-vdW": 0.0, "RPBE": 0.0}, {"member": "Mo(321)", "note": "In the model all sites are alike, and each fragment and top has the best place that was found, so on this face every site can act as the step's edge, and the terraces have no paths of their own. The precursor's carbon has no sink in the model's main runs, so any that stays shuts the face, and limits the growth by assumption. A lack of deposition by the precursor alone, or a window's upper end, is therefore no sign that it's stable. In the other limit, if its carbon can also become graphite with no barrier, which may be too easy, the precursor alone first goes on depositing at 100 °C in rev-vdW-DF2. Only bare C atoms and chains become graphite, so any other fragments can jam the face, and delay that by over 100 K. Growth counts as self-limited at 175 °C in r²SCAN+rVV10; 150 to 200 °C in RPBE, though it's unlimited at a lower temperature. Only thresholds tell the two apart, so it may still rise in step with the dose. Near or below the simulated amounts of C* and N*, DFT's layers rebuild the face or react, so their saturation is unsure, and a real face may go on reacting.", "rev-vdW-DF2": 0.0, "r²SCAN+rVV10": 0.0, "optB88-vdW": 0.0, "RPBE": 0.0}, {"member": "β-Mo₂N(001)", "note": "On a nitride the model has only some of the states through which a real cycle may run, and the metal has to lose its halogens and organic ligands before it joins the film. That can decide the outcome, so a lack of growth may be false. In rev-vdW-DF2 a deposit of another composition grows at 225 to 650 °C, which doesn't count as the film. At 225 °C the solids gain 1.0 N for each Mo. Any metal from the precursor by itself grows at this compound face's rates, though it would soon cover the face, so such growth may be false. The precursor's carbon has no sink in the model's main runs, so any that stays shuts the face, and limits the growth by assumption. A lack of deposition by the precursor alone, or a window's upper end, is therefore no sign that it's stable. In the other limit, if its carbon can also become graphite with no barrier, which may be too easy, the precursor alone first goes on depositing at 225 °C in rev-vdW-DF2. Only bare C atoms and chains become graphite, so any other fragments can jam the face, and delay that by over 100 K. At 225 °C in r²SCAN+rVV10, where no growth is given, Mo starts to deposit within 200 more cycles, though perhaps not as the pure film. A functional was run so long at one temperature at most, so growth may start late at others too. In rev-vdW-DF2 at 250 to 400 °C a dose converts or removes nearly all of the main solid in the one layer within reach, so with a deeper reach it might go on. Near or below the simulated amounts of N*, DFT's layers rebuild the face or react, so their saturation is unsure, and a real face may go on reacting.", "rev-vdW-DF2": 0.0, "r²SCAN+rVV10": 0.0, "optB88-vdW": 0.0, "RPBE": 0.0}], "agreement": {"margin": 25.0, "all methods but RPBE": {"on_each_member's_sign": {"agree": 0, "disagree": 0, "too_close_to_tell": 4}, "on_each_pair's_order": {"agree": 0, "disagree": 0, "too_close_to_tell": 6}}, "all methods": {"on_each_member's_sign": {"agree": 0, "disagree": 0, "too_close_to_tell": 4}, "on_each_pair's_order": {"agree": 0, "disagree": 0, "too_close_to_tell": 6}}, "r²SCAN+rVV10 against rev-vdW-DF2": {"on_each_member's_sign": {"agree": 0, "disagree": 0, "too_close_to_tell": 4}, "on_each_pair's_order": {"agree": 0, "disagree": 0, "too_close_to_tell": 6}, "mean_difference": 0.0, "mean_absolute_difference_as_percent_of_the_mean_size": null, "mean_absolute_difference_in_changes_between_members_as_percent_of_their_mean_size": null}, "optB88-vdW against rev-vdW-DF2": {"on_each_member's_sign": {"agree": 0, "disagree": 0, "too_close_to_tell": 4}, "on_each_pair's_order": {"agree": 0, "disagree": 0, "too_close_to_tell": 6}, "mean_difference": 0.0, "mean_absolute_difference_as_percent_of_the_mean_size": null, "mean_absolute_difference_in_changes_between_members_as_percent_of_their_mean_size": null}, "RPBE against rev-vdW-DF2": {"on_each_member's_sign": {"agree": 0, "disagree": 0, "too_close_to_tell": 4}, "on_each_pair's_order": {"agree": 0, "disagree": 0, "too_close_to_tell": 6}, "mean_difference": 0.0, "mean_absolute_difference_as_percent_of_the_mean_size": null, "mean_absolute_difference_in_changes_between_members_as_percent_of_their_mean_size": null}}}]}